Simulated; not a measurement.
{"formula": "Fr2Se3", "space_group": "Cmc2_1", "property": "effective masses", "method": {"name": "r²SCAN+rVV10 without spin–orbit coupling or phonons, as the bare bands' conductivity masses, averaged over each edge's carriers at 300 K", "program": "The DFT code and BoltzTraP2 26.3.1"}, "notes": ["A carrier's mass is the harmonic mean over directions.", "The distance to the next band is the least at one k-point, among the states within 0.1 eV of the edge.", "Spin–orbit coupling on its heavy atoms can change the masses markedly.", "Coordinates of k are in the reciprocal axes of the conventional cell.", "The remaining notes are on the crystal's structure and ground state.", "Nearly all the compounds of Fr from which the hull is built are copies of like elements' compounds, so a missing competing phase is likelier than usual."], "caution": "Some of these results are doubtful; see the notes after them.", "values": {"electron_mass_mₑ": 0.51, "electron_masses_by_direction_mₑ": {"along a": 0.28, "along c": 0.5, "along b": 2.9}, "electron_density_of_states_mass_mₑ": 0.73, "effective_density_of_conduction_states_at_300_K_per_cm3": 1.6e+19, "conduction_bottom_at": "zone-boundary point k = (0, 1, 0)", "distance_to_the_next_conduction_band_eV": 1.15, "hole_mass_mₑ": 4.1, "hole_masses_by_direction_mₑ": {"along c": 2.4, "along a": 3.8, "along b": 18}, "hole_density_of_states_mass_mₑ": 5.5, "effective_density_of_valence_states_at_300_K_per_cm3": 3.2e+20, "valence_top_at": "near k = (0.58, 0, 0)", "distance_to_the_next_valence_band_eV": 0.0}, "structure": {"cell": {"a": 7.956, "b": 11.796, "c": 8.26}, "sites": [["Fr", "4a", 0, 0.0736, 0], ["Fr", "4a", 0, 0.4065, 0.2199], ["Se", "4a", 0, 0.2866, 0.6788], ["Se", "8b", 0.2363, 0.3302, 0.8447]], "relaxed_in": "r²SCAN+rVV10", "starting_structure": "a guess, made by putting other elements into another crystal's structure, with its cell estimated from like compounds, by learned potentials and a fit to DFT's volumes"}, "ground_state": {"method": "r²SCAN+rVV10", "program": "dft", "energy_above_hull_meV_per_atom": 0, "magnetic_order": "none"}, "notes_on_the_results": {"notes": ["The remaining notes are on the crystal's structure and ground state.", "At its size, the gap in r²SCAN+rVV10 is typically 20 to 40% too narrow, by our tests, and can be under half the real one."], "on_the_method": {"known_error": "We have no test on bands as narrow as its holes', whose masses depend strongly on the functional, and whose real carriers often hop as small polarons, while in our tests the electrons' masses of 12 semiconductors were 8% off HSE06's."}}, "run_times": {"this_property": ["r²SCAN+rVV10 single point with band energies, 2 runs (10 atoms, 36 k-points): 61 s (bands at 1 k-point) and 2.1 min (bands at 32 k-points) on 4 vCPUs (Intel Xeon).", "r²SCAN+rVV10 single point with band energies, 5 runs (10 atoms, 36 k-points): from 44 s (bands at 202 k-points) to 1.7 min (bands at 320 k-points) on 16 vCPUs (AMD EPYC), summing to 4.9 min.", "BoltzTraP2, band interpolation and Boltzmann transport (10 atoms, 3 bands, 617 irreducible k-points): 15 s on 4 vCPUs (AMD EPYC).", "Together these used 92 vCPU-minutes."]}}